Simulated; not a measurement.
{"formula": "Nb2PtS5", "space_group": "C2/m", "property": "Bader charges", "method": {"name": "r²SCAN, with Bader's analysis of the density", "program": "our DFT code", "known_error": "In our tests on over 100 crystals, our DFT code's and VASP's mean charges of an element differed by 0.01 e in the median, and by about 0.3 e at most, in perchlorates, where our DFT code's match a calculation with all the electrons."}, "notes": ["Sites are numbered by element in the order of the structure's list, and are given only where an element's atoms differ by 0.05 e or more.", "A Bader charge is not an oxidation state: in a salt it's usually smaller, and in an alloy it also counts how the atoms share the space.", "Our own script averages the atoms' charges, and gives any maximum of the density on a bond between two like atoms of a non-metal or metalloid to those atoms.", "Electrons between the atoms, as in an electride, count as an atom's unless the density has a maximum there.", "The values leave out spin–orbit coupling."], "caution": "The crystal's structure or ground state is in some doubt; see the notes after the results.", "structure": {"cell": {"a": 12.267, "b": 3.31, "c": 16.026, "beta": 110.07}, "sites": [["Pt", "2a", 0, 0, 0], ["Pt", "2c", 0, 0, 0.5], ["Nb", "4i", 0.1343, 0, 0.3711], ["Nb", "4i", 0.4389, 0, 0.8206], ["S", "4i", 0.0915, 0, 0.8939], ["S", "4i", 0.1696, 0, 0.1239], ["S", "4i", 0.2626, 0, 0.6889], ["S", "4i", 0.3599, 0, 0.4977], ["S", "4i", 0.4795, 0, 0.2996]], "relaxed_in": "r²SCAN", "starting_structure": "a guess, made by putting other elements into another crystal's structure, and relaxing or resizing it with learned potentials"}, "values": {"mean_charges_e": {"Pt": 0.2, "Nb": 1.75, "S": -0.74}, "charges_of_unlike_sites_e": {"Nb1": 1.7, "Nb2": 1.8, "S1": -0.65, "S2": -0.65, "S3": -0.86, "S4": -0.68, "S5": -0.85}, "mean_basin_volumes_Å3": {"Pt": 19.1, "Nb": 12.4, "S": 21.8}}, "ground_state": {"method": "r²SCAN", "program": "our DFT code", "energy_above_hull_meV_per_atom": 35, "magnetic_order": "none"}, "notes_on_the_results": {"notes": ["The remaining notes are on the crystal's structure and ground state.", "The ground state's bands, in r²SCAN, touch or overlap only slightly, and that functional can close a real gap."]}, "run_times": {"this_property": ["Our DFT code, r²SCAN single point with Bader charges (16 atoms, 375 k-points): 24 s on 16 vCPUs (Intel Xeon)."]}}